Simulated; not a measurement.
{"formula": "Ra2ReF8", "space_group": "C2/m", "property": "effective masses", "method": {"name": "r²SCAN without spin–orbit coupling or phonons, as the bare bands' conductivity masses, averaged over each edge's carriers at 300 K", "program": "The DFT code and BoltzTraP2 26.3.1"}, "notes": ["A carrier's mass is the harmonic mean over directions.", "The distance to the next band is the least at one k-point, among the states within 0.1 eV of the edge.", "A density-of-states mass is that of one band with both spins which would hold as many carriers.", "Spin–orbit coupling on its heavy atoms can change the masses markedly.", "The moments are held in their order, which a real crystal may have lost at 300 K. Another order, even of nearly the same energy, can halve or double a heavy mass.", "Values are capped at 50 mₑ. A heavier mass is only rough, and the interpolation's noise can make it far too light.", "Coordinates of k are in the reciprocal axes of the conventional cell.", "The remaining notes are on the crystal's structure and ground state.", "Nearly all the compounds of Ra from which the hull is built are copies of like elements' compounds, so a missing competing phase is likelier than usual.", "With spin–orbit coupling a gap in r²SCAN is usually too narrow, so it needn't be nearer the real one than the gap without.", "The magnetic orders were compared without spin–orbit coupling, which is strong on Re, and can change which is lowest.", "r²SCAN can choose the wrong magnetic order, or give one to a crystal that really has none."], "caution": "Some of these results are doubtful; see the notes after them.", "values": {"electron_mass_mₑ": "over 50", "electron_masses_by_direction_mₑ": {"at 31° from the normal to the ab plane": "over 50", "along b": "over 50", "at 10° from [10−1]": "over 50"}, "electron_density_of_states_mass_mₑ": 22, "effective_density_of_conduction_states_at_300_K_per_cm3": 2.5e+21, "conduction_bottom_at": "zone-boundary point k = (1, 0, 0)", "distance_to_the_next_conduction_band_of_its_spin_eV": 0.12, "distance_to_the_conduction_bottom_of_the_other_spin_eV": 1.26, "hole_mass_mₑ": "over 50", "hole_masses_by_direction_mₑ": {"at 5° from c": 27, "at 5° from the normal to the bc plane": "over 50", "along b": "over 50"}, "hole_density_of_states_mass_mₑ": 21, "effective_density_of_valence_states_at_300_K_per_cm3": 2.3e+21, "valence_top_at": "zone-boundary point k = (1, 0, 0)", "distance_to_the_next_valence_band_of_its_spin_eV": 0.0, "distance_to_the_valence_top_of_the_other_spin_eV": 2.53}, "structure": {"cell": {"a": 11.026, "b": 8.179, "c": 5.057, "beta": 109.12}, "sites": [["Ra", "4i", 0.3344, 0, 0.6408], ["Re", "2a", 0, 0, 0], ["F", "4i", 0.1106, 0, 0.7694], ["F", "4i", 0.4124, 0, 0.1945], ["F", "8j", 0.1156, 0.1663, 0.2363]], "relaxed_in": "r²SCAN", "starting_structure": "a guess, made by putting other elements into another crystal's structure, with its cell estimated from like compounds, by learned potentials and a fit to DFT's volumes"}, "ground_state": {"method": "r²SCAN", "program": "dft", "energy_above_hull_meV_per_atom": 53, "magnetic_order": "ferromagnetic", "kind_of_order_is_decided_in_this_method": false}, "notes_on_the_results": {"notes": ["Electrons, whose edge lies at the zone-boundary point k = (1, 0, 0): 100 mₑ at 31° from the normal to the ab plane, 230 along b and 540 at 10° from [10−1], with a harmonic mean of 190. Their density-of-states mass, that of one band with both spins which would hold as many carriers as all their valleys do, is 21.5 mₑ. At the edge's own wavevector, the next band of its spin lies 0.28 eV higher. Among the states within 0.1 eV of the edge, that vertical distance falls to about 0.12 eV. The other spin's edge lies about 1.26 eV higher.", "Holes, whose edge lies at the zone-boundary point k = (1, 0, 0): 27.3 mₑ at 5° from c, 150 at 5° from the normal to the bc plane and 250 along b, with a harmonic mean of 63. Their density-of-states mass, that of one band with both spins which would hold as many carriers as all their valleys do, is 20.6 mₑ. At the edge's own wavevector, the next band of its spin lies 0.03 eV lower. Among the states within 0.1 eV of the edge, that vertical distance falls to zero. The other spin's edge lies about 2.53 eV lower.", "The remaining notes are on the crystal's structure and ground state.", "The crystal's relaxation moved far from the starting structure.", "The magnetic order is undecided, since the lowest states are too close to rank with confidence.", "Without a U, the gap in r²SCAN of a compound with moments on an open d shell can be several times too narrow."], "on_the_method": {"known_error": "We have no test on magnets or on bands as narrow as its electrons' and holes', whose masses depend strongly on the functional, and whose real carriers often hop as small polarons."}}, "run_times": {"this_property": ["r²SCAN single point with band energies, 4 runs (11 atoms, 224 k-points, spin-polarised): from 27 s to 67 s (both of those: bands at 320 k-points) on 16 vCPUs, summing to 3.1 min.", "BoltzTraP2, band interpolation and Boltzmann transport (11 atoms, 6 bands, 104 irreducible k-points): 5 s on 4 vCPUs (AMD EPYC).", "Together these used 50 vCPU-minutes."]}}